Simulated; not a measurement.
{"formula": "Ra2H2S", "space_group": "P-3m1", "property": "effective masses", "method": {"name": "r²SCAN+rVV10 without spin–orbit coupling or phonons, as the bare bands' conductivity masses, averaged over each edge's carriers at 300 K", "program": "The DFT code and BoltzTraP2 26.3.1", "known_error": "In our tests against HSE06 with spin–orbit coupling, r²SCAN's mean masses were 8% off for the electrons of 12 semiconductors and 13% off for the holes of nine, which were mostly too light."}, "notes": ["A carrier's mass is the harmonic mean over directions.", "The distance to the next band is the least at one k-point, among the states within 0.1 eV of the edge.", "Spin–orbit coupling on its heavy atoms can change the masses markedly.", "The remaining notes are on the crystal's structure and ground state.", "Nearly all the compounds of Ra from which the hull is built are copies of like elements' compounds, so a missing competing phase is likelier than usual.", "The gap in r²SCAN+rVV10 is typically 20 to 30% too narrow, by our tests."], "caution": "Some of these results are doubtful; see the notes after them.", "structure": {"cell": {"a": 4.632, "c": 7.55}, "sites": [["Ra", "2d", "1/3", "2/3", 0.2505], ["H", "2d", "1/3", "2/3", 0.622], ["S", "1a", 0, 0, 0]], "relaxed_in": "r²SCAN+rVV10", "starting_structure": "a guess, made by putting other elements into another crystal's structure, with its cell estimated from like compounds, by learned potentials and a fit to DFT's volumes"}, "values": {"electron_mass_mₑ": 0.66, "electron_masses_by_direction_mₑ": {"in the ab plane": 0.67, "along c": 0.65}, "electron_density_of_states_mass_mₑ": 1.4, "effective_density_of_conduction_states_at_300_K_per_cm3": 4e+19, "conduction_bottom_at": "M", "distance_to_the_next_conduction_band_eV": 2.17, "hole_mass_mₑ": 1.1, "hole_masses_by_direction_mₑ": {"in the ab plane": 1.2, "along c": 0.96}, "hole_density_of_states_mass_mₑ": 3.9, "effective_density_of_valence_states_at_300_K_per_cm3": 1.9e+20, "valence_top_at": "Γ", "distance_to_the_next_valence_band_eV": 0.25}, "ground_state": {"method": "r²SCAN+rVV10", "program": "dft", "energy_above_hull_meV_per_atom": 28, "magnetic_order": "none"}, "notes_on_the_results": {"notes": ["With spin–orbit coupling the valence top is at M, so the holes' masses may differ from these."]}, "run_times": {"this_property": ["r²SCAN+rVV10 single point with band energies (5 atoms, 75 k-points, bands at 54 k-points): 17 s on 4 vCPUs (Intel Xeon).", "r²SCAN+rVV10 single point with band energies, 4 runs (5 atoms, 75 k-points): from 5 s to 11 s (both of those: bands at 320 k-points) on 16 vCPUs (Intel Xeon), summing to 36 s.", "BoltzTraP2, band interpolation and Boltzmann transport (5 atoms, 3 bands, 552 irreducible k-points): 5 s on 4 vCPUs (Intel Xeon).", "Together these used 11 vCPU-minutes."]}}